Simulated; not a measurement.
{"material": "I-42d SiO₂(100) on R-3m KTbS₂(10-14)", "family": "junctions of semiconductors and insulators", "design": {"substrate": "KTbS2", "film": "SiO2 I-42d", "fit": 1}, "method": "One abrupt interface between two stoichiometric slabs in vacuum, at 0 K, with the film strained to the substrate. Indices are on the axes of each space group's standard setting. Each crystal was relaxed beforehand in r²SCAN+rVV10 in VASP. The learned potential PET-MAD ranked its faces and endings, and with D3 chose the arrangement, and but for magnetic metals and some other magnets set the film's thinning and inner displacements and each slab's far face, which DFT holds as they are. r²SCAN+rVV10 in our DFT code (PAW, 480 eV, dipole correction) relaxed up to 6 Å on each side of the interface, and the same atoms of each slab alone, for up to three pairs of endings. The values are those of the pair with the highest work of separation less the cost of its two cuts, which is the potential's less what the bare slabs gain in DFT. That pair's bare film is then compared, by its shape, with a table, made once beforehand, of the substrates that this library's calculations relaxed for the same cut of its face. Here the most like of them lies clearly above the lowest in a cell that tiles this one, of those with no more paired anions. So the film is also started from that lowest slab, strained to fit, and relaxed and run in the same way as the search's. It ends 0.82 J/m² lower, so the work of separation, the film's bare levels and the dipole are that film's. The field that carries the film's band edges to the interface in the joined cell is still fitted with the search's own film. Band edges are those of the unstrained bulk crystals in HSE06, plus any spin–orbit shift, lined up by the atoms' potentials in each slab's middle, and followed to the interface along any field there. The spin–orbit shifts of KTbS₂ are from r²SCAN in VASP.", "check_against_measurements": {"summary": "The valence offsets were compared with published measurements on 103 pairs, whatever face was measured, and the conduction offsets on 40, many of them derived from measured gaps. They were 0.91 and 0.93 eV off (root mean square). Half of the valence offsets were within 0.38 eV, but 19 missed by over 1 eV, and the worst by 3.9 eV. Sorted afterwards, those with a face that is said to be made neutral by a partly filled plane, or with a warning of a field, did no better than predicting no change, and those with a gap of over 6 eV were about 1.2 eV off. The work and the dipole are unchecked. About a fifth of the library was added after this comparison: most of its magnets, ordered alloys and semimetals, every crystal of over 24 atoms, and those with Pr, Nd or a noble gas.", "properties": {"valence offset": {"bar": "missed, with a mean error in a change of 0.92 eV, against a bar of 0.35 and 1.76 for predicting no change", "least_change_taken_as_resolved": "0.95 eV"}, "conduction offset": {"bar": "missed, with a mean error in a change of 0.70 eV, against a bar of 0.35 and 1.42 for predicting no change", "least_change_taken_as_resolved": "0.95 eV"}}}, "known_limit": "Where our DFT code holds a lanthanide's 4f shell in the core, it uses pslibrary's PAW files with an added f projector. That projector was set by agreement with VASP, so a repeat in VASP isn't wholly independent. Our DFT code often warns that a k-mesh, which is shifted off Γ, lacks the crystal's symmetry. For 107 bulk crystals with that warning, the HSE06 gaps were within 0.1 eV of VASP's. Its effect on the slabs is untested.", "warnings": ["The 4f electrons of Tb are held in the core, as for a trivalent atom, by pslibrary's PAW files with an added f projector that was set by agreement with VASP.", "Nothing tests how far the two crystals would react in time, or whether this interface could be grown. Other faces, endings or oxygen contents can give very different values."], "caution": "Some of these results are doubtful; see the notes after them.", "substrate": {"formula": "KTbS2", "space_group": "R-3m", "lattice_lengths_A": [4.038, 4.038, 21.829], "face": "(10-14)", "cells_in_the_ending": 1, "outer_planes_before_relaxing": "KTbS, S at 0.4 Å, KTbS at 3.1 Å", "on_the_relaxed_bare_face": "each element's outermost atom lies at a depth of 0.0 Å for K, 0.0 Å for S and 0.4 Å for Tb", "hse06_gap_eV": 3.14, "r2scan_rvv10_gap_without_spin_orbit_coupling_eV": 2.6, "spin_orbit_coupling_included": true, "bare_ionisation_energy_eV": 5.38, "bare_electron_affinity_eV": 2.24}, "film": {"formula": "SiO2", "space_group": "I-42d", "lattice_lengths_A": [4.886, 4.886, 7.298], "face": "(100)", "cells_in_the_ending": 1, "outer_planes_before_relaxing": "O, O at 0.7 Å, Si₂ at 1.2 Å, O at 1.7 Å (the cut goes through a plane of O₂, and leaves it partly filled, with O)", "on_the_relaxed_bare_face": "each element's outermost atom lies at a depth of 0.0 Å for O and 1.2 Å for Si", "note": "The lattice lengths are the unstrained crystal's, and the bare levels the strained film's.", "hse06_gap_eV": 7.83, "r2scan_rvv10_gap_without_spin_orbit_coupling_eV": 6.53, "spin_orbit_coupling_included": false, "bare_ionisation_energy_eV": 9.74, "bare_electron_affinity_eV": 1.91}, "fit": "3 cells of SiO₂(100) on 3 of KTbS₂(10-14), with [011] along [20-2-1], in 104.7 Å² and 228 atoms; the film is strained by +1.6% and −3.6% in the plane and +1.2% along its normal", "values": {"valence_offset_eV": -2.36, "conduction_offset_eV": 2.33, "work_of_separation_J_per_m2": 0.55, "shortest_distance_across_A": 2.13, "interface_dipole_eV": 2.0, "alignment": "straddling (type I), with the lower conduction edge in KTbS₂ and the higher valence edge in KTbS₂"}, "standard_errors": {}, "definitions": {"valence_offset_eV": "The film's valence edge less the substrate's.", "conduction_offset_eV": "The film's conduction edge less the substrate's.", "work_of_separation_J_per_m2": "The energy to part the interface into two relaxed slabs, with the film still strained.", "shortest_distance_across_A": "The shortest distance between an atom of the substrate and one of the film.", "interface_dipole_eV": "How far joining raises the film's levels against the substrate's, from where a common vacuum level puts them."}, "search": ["the learned potential PET-MAD, with D3's dispersion, relaxed 32 placings, and has a work of separation of 1.41 J/m² for this one, against its own bare slabs", "KTbS₂ ends, before relaxing and in one cell of its face, in KTbS, S at 0.4 Å, KTbS at 3.1 Å", "SiO₂ ends, before relaxing and in one cell of its face, in O, O at 0.7 Å, Si₂ at 1.2 Å, O at 1.7 Å (the cut goes through a plane of O₂, and leaves it partly filled, with O)", "the potential has no spin, and was given Y in place of Tb"], "other_endings": [], "bonding": "shortest distance across 2.13 Å (O–Tb, the film's atom first); contacts within 1.17 times their covalent radii and 0.7 Å of both atoms' shortest: O–Tb 2.9 per nm² at 2.13–2.45 Å, Si–S 2.9 per nm² at 2.14–2.19 Å, O–K 3.8 per nm² at 2.35–2.93 Å", "structure": {"cell_A": [[0.0, 8.642, 0.0], [-12.115, 0.0, 0.0], [0.0, 0.0, 53.76]], "symbols": "S K Tb S S K Tb S S K Tb S S K Tb S S K Tb S S K Tb S S K Tb S S K Tb S S K Tb S S K Tb S S K Tb S S K Tb S S K Tb S S K Tb S S K Tb S S K Tb S S K Tb S S K Tb S S K Tb S S K Tb S S K Tb S O O Si Si O O O O Si Si O O O O Si Si O O O O Si Si O O O O Si Si O O O O Si Si O O O O Si Si O O O O Si Si O O O O Si Si O O O O Si Si O O O O Si Si O O O O Si Si O O O O Si Si O O O O Si Si O O O O Si Si O O O O Si Si O O O O Si Si O O O O Si Si O O O O Si Si O O O O Si Si O O O O Si Si O O O O Si Si O O O O Si Si O O O O Si Si O O", "substrate_atoms": 84, "positions_from_the_learned_potential_A": [[-6.06, 8.43, 7.24], [-8.07, 5.93, 7.25], [-8.08, 1.52, 7.62], [-6.06, 3.44, 7.59], [-4.04, 1.64, 10.27], [-6.06, 7.82, 10.34], [-6.06, 3.56, 10.34], [-8.08, 5.41, 10.52], [-6.06, 3.53, 13.11], [-8.08, 1.09, 13.29], [-8.08, 5.42, 13.29], [-6.06, 7.3, 13.47], [-4.04, 5.42, 16.06], [-6.06, 2.98, 16.24], [-6.06, 7.3, 16.24], [-8.08, 0.54, 16.41], [-6.06, 7.31, 19.0], [-8.08, 4.87, 19.18], [-8.08, 0.55, 19.18], [-6.06, 2.43, 19.36], [-4.02, 0.53, 21.92], [-6.15, 6.77, 22.24], [-6.08, 2.42, 22.11], [-8.08, 4.21, 22.42], [-6.09, 2.33, 24.74], [-8.24, 8.54, 25.36], [-7.97, 4.24, 25.5], [-6.04, 6.33, 25.94], [-2.02, 8.43, 7.24], [-4.03, 5.93, 7.25], [-4.04, 1.52, 7.62], [-2.02, 3.44, 7.59], [-12.11, 1.64, 10.27], [-2.02, 7.82, 10.34], [-2.02, 3.56, 10.34], [-4.04, 5.41, 10.52], [-2.02, 3.53, 13.11], [-4.04, 1.09, 13.29], [-4.04, 5.42, 13.29], [-2.02, 7.3, 13.47], [-0.0, 5.42, 16.06], [-2.02, 2.98, 16.24], [-2.02, 7.3, 16.24], [-4.04, 0.54, 16.41], [-2.02, 7.31, 19.0], [-4.04, 4.87, 19.18], [-4.04, 0.55, 19.18], [-2.02, 2.43, 19.36], [-12.09, 0.55, 21.96], [-1.97, 6.73, 22.06], [-1.96, 2.47, 22.15], [-4.06, 4.4, 22.4], [-1.9, 2.52, 24.77], [-4.18, 0.03, 25.14], [-4.03, 3.97, 25.08], [-2.18, 5.49, 26.52], [-10.09, 8.43, 7.24], [-12.11, 5.93, 7.25], [-0.0, 1.52, 7.62], [-10.09, 3.44, 7.59], [-8.08, 1.64, 10.27], [-10.09, 7.82, 10.34], [-10.1, 3.56, 10.34], [-0.0, 5.41, 10.52], [-10.1, 3.53, 13.11], [-12.11, 1.09, 13.29], [-12.11, 5.42, 13.29], [-10.1, 7.3, 13.47], [-8.08, 5.42, 16.06], [-10.1, 2.98, 16.24], [-10.1, 7.3, 16.24], [-12.11, 0.54, 16.41], [-10.1, 7.31, 19.0], [-12.11, 4.87, 19.18], [-12.11, 0.55, 19.18], [-10.1, 2.43, 19.36], [-8.13, 0.55, 21.94], [-10.08, 6.71, 22.0], [-10.12, 2.49, 22.01], [-12.07, 4.28, 22.31], [-10.1, 2.27, 26.1], [-0.53, 8.28, 25.27], [-11.84, 4.4, 25.8], [-9.98, 5.92, 24.77], [-10.1, 1.09, 46.52], [-6.37, 0.98, 46.01], [-5.93, 8.03, 45.58], [-6.91, 2.12, 45.09], [-8.37, 2.64, 45.07], [-5.93, 2.9, 44.13], [-6.68, 8.01, 44.09], [-6.45, 5.42, 43.45], [-5.89, 4.01, 42.91], [-6.87, 6.9, 42.93], [-4.36, 4.06, 42.43], [-9.97, 1.46, 41.66], [-6.81, 3.52, 41.69], [-6.37, 1.06, 40.95], [-9.9, 2.51, 40.43], [-6.87, 2.5, 40.43], [-8.39, 2.51, 39.87], [-5.92, 2.92, 39.2], [-6.82, 7.84, 39.2], [-6.37, 5.38, 38.48], [-5.86, 3.95, 37.95], [-6.87, 6.82, 37.95], [-4.35, 3.95, 37.4], [-9.95, 1.48, 36.72], [-6.82, 3.52, 36.72], [-6.37, 1.06, 36.01], [-9.9, 2.51, 35.48], [-6.87, 2.5, 35.48], [-8.39, 2.51, 34.93], [-5.92, 2.92, 34.25], [-6.82, 7.84, 34.25], [-6.37, 5.38, 33.54], [-5.86, 3.95, 33.01], [-6.87, 6.82, 33.01], [-4.35, 3.95, 32.44], [-9.99, 1.6, 31.78], [-6.8, 3.39, 31.83], [-6.61, 0.84, 30.95], [-9.86, 2.47, 30.42], [-6.86, 2.38, 30.58], [-8.32, 2.57, 29.95], [-5.73, 2.74, 29.47], [-6.7, 7.7, 28.99], [-6.02, 5.26, 28.81], [-5.83, 3.75, 28.22], [-6.81, 6.41, 28.0], [-4.33, 3.68, 27.47], [-7.04, 3.49, 27.24], [-2.03, 3.97, 46.52], [-10.41, 3.86, 46.01], [-9.97, 2.27, 45.58], [-10.95, 5.0, 45.09], [-0.29, 5.52, 45.07], [-9.97, 5.78, 44.13], [-10.72, 2.25, 44.09], [-10.49, 8.3, 43.45], [-9.93, 6.89, 42.91], [-10.9, 1.14, 42.93], [-8.4, 6.94, 42.43], [-1.89, 4.35, 41.66], [-10.85, 6.4, 41.69], [-10.41, 3.94, 40.95], [-1.82, 5.39, 40.43], [-10.91, 5.38, 40.43], [-0.31, 5.39, 39.87], [-9.95, 5.8, 39.2], [-10.85, 2.08, 39.2], [-10.41, 8.26, 38.48], [-9.9, 6.83, 37.95], [-10.91, 1.06, 37.95], [-8.39, 6.83, 37.4], [-1.88, 4.36, 36.72], [-10.85, 6.4, 36.72], [-10.41, 3.94, 36.01], [-1.82, 5.39, 35.48], [-10.91, 5.38, 35.48], [-0.31, 5.39, 34.93], [-9.95, 5.8, 34.25], [-10.85, 2.08, 34.25], [-10.41, 8.26, 33.54], [-9.9, 6.83, 33.01], [-10.91, 1.06, 33.01], [-8.4, 6.84, 32.45], [-1.88, 4.46, 31.82], [-10.95, 6.23, 31.94], [-10.46, 3.95, 30.6], [-1.88, 5.42, 30.53], [-10.97, 5.48, 30.51], [-0.37, 5.47, 29.95], [-10.03, 6.44, 29.6], [-10.58, 1.67, 29.2], [-10.06, 8.17, 27.57], [-9.96, 6.55, 27.99], [-10.76, 0.99, 27.77], [-8.38, 6.14, 27.61], [-11.05, 5.54, 27.42], [-6.06, 6.85, 46.52], [-2.33, 6.74, 46.01], [-1.89, 5.15, 45.58], [-2.87, 7.88, 45.09], [-4.33, 8.41, 45.07], [-1.89, 0.02, 44.13], [-2.65, 5.13, 44.09], [-2.41, 2.54, 43.45], [-1.86, 1.13, 42.91], [-2.83, 4.02, 42.93], [-0.33, 1.18, 42.43], [-5.93, 7.23, 41.66], [-2.77, 0.63, 41.69], [-2.33, 6.82, 40.95], [-5.86, 8.27, 40.43], [-2.83, 8.26, 40.43], [-4.35, 8.27, 39.87], [-1.88, 0.04, 39.2], [-2.78, 4.96, 39.2], [-2.33, 2.5, 38.48], [-1.82, 1.06, 37.95], [-2.83, 3.94, 37.95], [-0.31, 1.07, 37.4], [-5.92, 7.24, 36.72], [-2.78, 0.64, 36.72], [-2.33, 6.82, 36.01], [-5.86, 8.27, 35.48], [-2.83, 8.26, 35.48], [-4.35, 8.27, 34.93], [-1.88, 0.04, 34.25], [-2.78, 4.96, 34.25], [-2.33, 2.5, 33.54], [-1.82, 1.06, 33.01], [-2.83, 3.94, 33.01], [-0.31, 1.05, 32.44], [-5.99, 7.13, 31.66], [-2.87, 0.61, 31.87], [-2.38, 6.9, 30.87], [-5.92, 8.13, 30.39], [-2.88, 8.4, 30.51], [-4.39, 8.34, 29.94], [-1.9, 0.51, 29.48], [-2.87, 4.78, 29.41], [-1.89, 2.73, 28.05], [-1.79, 1.06, 27.96], [-2.78, 4.06, 27.99], [-0.21, 0.81, 27.51], [-2.68, 0.32, 26.93]], "relaxed_positions_A": [[-6.06, 8.43, 7.24], [-8.07, 5.93, 7.25], [-8.08, 1.52, 7.62], [-6.06, 3.44, 7.59], [-4.04, 1.64, 10.27], [-6.06, 7.82, 10.34], [-6.06, 3.56, 10.34], [-8.08, 5.41, 10.52], [-6.06, 3.53, 13.11], [-8.08, 1.09, 13.29], [-8.08, 5.42, 13.29], [-6.06, 7.3, 13.47], [-4.04, 5.42, 16.06], [-6.06, 2.98, 16.24], [-6.06, 7.3, 16.24], [-8.08, 0.54, 16.41], [-6.06, 7.31, 19.0], [-8.08, 4.87, 19.18], [-8.08, 0.55, 19.18], [-6.06, 2.43, 19.36], [-4.01, 0.53, 21.94], [-6.15, 6.78, 22.23], [-6.09, 2.42, 22.12], [-8.08, 4.23, 22.46], [-6.08, 2.35, 24.77], [-8.23, 8.55, 25.35], [-7.98, 4.26, 25.51], [-6.03, 6.33, 25.96], [-2.02, 8.43, 7.24], [-4.03, 5.93, 7.25], [-4.04, 1.52, 7.62], [-2.02, 3.44, 7.59], [-12.11, 1.64, 10.27], [-2.02, 7.82, 10.34], [-2.02, 3.56, 10.34], [-4.04, 5.41, 10.52], [-2.02, 3.53, 13.11], [-4.04, 1.09, 13.29], [-4.04, 5.42, 13.29], [-2.02, 7.3, 13.47], [0.0, 5.42, 16.06], [-2.02, 2.98, 16.24], [-2.02, 7.3, 16.24], [-4.04, 0.54, 16.41], [-2.02, 7.31, 19.0], [-4.04, 4.87, 19.18], [-4.04, 0.55, 19.18], [-2.02, 2.43, 19.36], [-12.08, 0.55, 21.97], [-1.96, 6.74, 22.06], [-1.96, 2.47, 22.15], [-4.05, 4.4, 22.39], [-1.91, 2.52, 24.8], [-4.18, 0.03, 25.15], [-4.03, 4.0, 25.07], [-2.18, 5.52, 26.54], [-10.09, 8.43, 7.24], [-12.11, 5.93, 7.25], [-0.0, 1.52, 7.62], [-10.09, 3.44, 7.59], [-8.08, 1.64, 10.27], [-10.09, 7.82, 10.34], [-10.1, 3.56, 10.34], [-0.0, 5.41, 10.52], [-10.1, 3.53, 13.11], [-12.11, 1.09, 13.29], [-12.11, 5.42, 13.29], [-10.1, 7.3, 13.47], [-8.08, 5.42, 16.06], [-10.1, 2.98, 16.24], [-10.1, 7.3, 16.24], [-12.11, 0.54, 16.41], [-10.1, 7.31, 19.0], [-12.11, 4.87, 19.18], [-12.11, 0.55, 19.18], [-10.1, 2.43, 19.36], [-8.12, 0.56, 21.96], [-10.09, 6.72, 22.0], [-10.11, 2.48, 22.01], [-12.07, 4.29, 22.35], [-10.12, 2.24, 26.1], [-0.53, 8.32, 25.25], [-11.85, 4.4, 25.76], [-10.0, 5.99, 24.79], [-10.11, 1.08, 46.52], [-6.38, 0.97, 46.01], [-5.94, 8.03, 45.58], [-6.92, 2.11, 45.09], [-8.38, 2.64, 45.08], [-5.94, 2.89, 44.13], [-6.69, 8.0, 44.09], [-6.46, 5.41, 43.45], [-5.9, 4.0, 42.91], [-6.87, 6.89, 42.94], [-4.37, 4.05, 42.43], [-9.98, 1.46, 41.66], [-6.82, 3.51, 41.69], [-6.38, 1.05, 40.96], [-9.91, 2.5, 40.43], [-6.88, 2.49, 40.43], [-8.39, 2.5, 39.87], [-5.92, 2.91, 39.2], [-6.82, 7.84, 39.2], [-6.38, 5.37, 38.48], [-5.87, 3.94, 37.95], [-6.88, 6.81, 37.95], [-4.35, 3.94, 37.4], [-9.96, 1.47, 36.73], [-6.82, 3.51, 36.73], [-6.38, 1.05, 36.01], [-9.91, 2.5, 35.48], [-6.88, 2.49, 35.48], [-8.39, 2.5, 34.93], [-5.92, 2.91, 34.25], [-6.82, 7.84, 34.25], [-6.38, 5.37, 33.54], [-5.87, 3.94, 33.01], [-6.88, 6.81, 33.01], [-4.35, 3.94, 32.45], [-10.0, 1.59, 31.78], [-6.81, 3.38, 31.83], [-6.6, 0.84, 30.98], [-9.86, 2.45, 30.41], [-6.86, 2.38, 30.58], [-8.32, 2.55, 29.95], [-5.72, 2.74, 29.48], [-6.72, 7.7, 29.01], [-6.02, 5.26, 28.84], [-5.83, 3.75, 28.23], [-6.81, 6.41, 28.01], [-4.33, 3.7, 27.48], [-7.05, 3.5, 27.26], [-2.03, 3.97, 46.52], [-10.42, 3.85, 46.01], [-9.97, 2.26, 45.58], [-10.96, 4.99, 45.09], [-0.3, 5.52, 45.08], [-9.98, 5.77, 44.13], [-10.73, 2.24, 44.09], [-10.5, 8.29, 43.45], [-9.94, 6.88, 42.91], [-10.91, 1.13, 42.94], [-8.41, 6.93, 42.43], [-1.9, 4.34, 41.66], [-10.86, 6.39, 41.69], [-10.42, 3.93, 40.96], [-1.83, 5.38, 40.43], [-10.92, 5.37, 40.43], [-0.32, 5.38, 39.87], [-9.96, 5.79, 39.2], [-10.86, 2.07, 39.2], [-10.42, 8.25, 38.48], [-9.91, 6.82, 37.95], [-10.92, 1.05, 37.95], [-8.39, 6.82, 37.4], [-1.89, 4.35, 36.73], [-10.86, 6.4, 36.73], [-10.42, 3.93, 36.01], [-1.83, 5.38, 35.48], [-10.92, 5.37, 35.48], [-0.32, 5.38, 34.93], [-9.96, 5.79, 34.25], [-10.86, 2.07, 34.25], [-10.42, 8.25, 33.54], [-9.91, 6.82, 33.01], [-10.92, 1.05, 33.01], [-8.4, 6.83, 32.46], [-1.88, 4.46, 31.83], [-10.95, 6.22, 31.93], [-10.47, 3.94, 30.6], [-1.88, 5.42, 30.53], [-10.98, 5.47, 30.51], [-0.38, 5.46, 29.96], [-10.02, 6.42, 29.6], [-10.58, 1.65, 29.2], [-10.09, 8.14, 27.58], [-9.96, 6.52, 27.98], [-10.77, 0.98, 27.76], [-8.38, 6.13, 27.62], [-11.04, 5.48, 27.44], [-6.07, 6.85, 46.52], [-2.34, 6.74, 46.01], [-1.9, 5.15, 45.58], [-2.88, 7.87, 45.09], [-4.34, 8.4, 45.08], [-1.9, 0.01, 44.13], [-2.65, 5.12, 44.09], [-2.42, 2.53, 43.45], [-1.86, 1.12, 42.91], [-2.84, 4.01, 42.94], [-0.33, 1.17, 42.43], [-5.94, 7.22, 41.66], [-2.78, 0.63, 41.69], [-2.34, 6.81, 40.96], [-5.87, 8.26, 40.43], [-2.84, 8.25, 40.43], [-4.35, 8.26, 39.87], [-1.89, 0.03, 39.2], [-2.79, 4.95, 39.2], [-2.34, 2.49, 38.48], [-1.83, 1.06, 37.95], [-2.84, 3.93, 37.95], [-0.32, 1.06, 37.4], [-5.92, 7.24, 36.73], [-2.79, 0.63, 36.73], [-2.34, 6.81, 36.01], [-5.87, 8.26, 35.48], [-2.84, 8.25, 35.48], [-4.35, 8.26, 34.93], [-1.89, 0.03, 34.25], [-2.79, 4.95, 34.25], [-2.34, 2.49, 33.54], [-1.83, 1.06, 33.01], [-2.84, 3.93, 33.01], [-0.32, 1.04, 32.45], [-5.99, 7.12, 31.67], [-2.89, 0.61, 31.88], [-2.38, 6.9, 30.88], [-5.93, 8.13, 30.4], [-2.88, 8.39, 30.51], [-4.4, 8.33, 29.95], [-1.9, 0.51, 29.5], [-2.88, 4.78, 29.43], [-1.9, 2.74, 28.07], [-1.8, 1.07, 27.97], [-2.79, 4.07, 27.99], [-0.23, 0.81, 27.53], [-2.7, 0.34, 26.95]], "largest_force_eV_per_A": 0.036}, "notes_on_the_results": {"warnings": ["Alone, the slab of SiO₂ has states deep in its gap, as a face that isn't fully reconstructed does. Its bare levels, the dipole and the work may therefore be far from a real surface's, and so may the line-up where the crystals hardly bond.", "The joined cell has rearranged, moving an atom of S in KTbS₂ by 1.5 Å, and another search could end elsewhere.", "Alone, the slab of SiO₂ has rearranged, moving an atom of O by 2.0 Å. Its bare levels are that slab's, and the work is measured against it.", "The joined cell is the search's own, and wasn't started again from the lower bare film, so it may not be the lowest. A lower one would have a higher work, and could have another line-up and dipole.", "The comparison with measurements had each search's own bare slabs and joined cell, so it doesn't test a work that is found this way."]}, "run_times": ["structure search with the learned potential PET-MAD and D3 (228 atoms): 718 s on 16 vCPUs (AMD EPYC).", "r²SCAN+rVV10 potentials and edges of a bulk crystal in our DFT code, 2 runs (4 to 6 atoms): 4 to 6 s each on 16 vCPUs (AMD EPYC).", "HSE06 band edges of a bulk crystal in our DFT code (4 atoms): 38 s on 16 vCPUs (Intel Xeon).", "HSE06 band edges of a bulk crystal in our DFT code (6 atoms): 8 s on 16 vCPUs (AMD EPYC).", "r²SCAN+rVV10 relaxation of a slab in our DFT code, 4 runs (84 to 228 atoms): 77 to 650 s each on 16 vCPUs (AMD EPYC).", "r²SCAN+rVV10 single point of a slab in our DFT code, 3 runs (84 to 228 atoms): 58 to 355 s each on 16 vCPUs (AMD EPYC).", "r²SCAN+rVV10 relaxation of the film that starts from the table's slab in our DFT code (144 atoms): 176 s on 16 vCPUs (Intel Xeon).", "r²SCAN+rVV10 single point of the film that starts from the table's slab in our DFT code (144 atoms): 159 s on 16 vCPUs (Intel Xeon).", "HSE06 band edges of KTbS₂, at listed points and over the zone, in our DFT code (4 atoms): 11 s on 16 vCPUs (AMD EPYC).", "HSE06 band edges of SiO₂, at listed points and over the zone, in our DFT code (6 atoms): 9 s on 16 vCPUs (AMD EPYC)."]}